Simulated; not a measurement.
{"property": "how strain changes a point defect's energies", "host": "orthorhombic Si2N2O", "formula": "Si2N2O", "defect": "B on a site of Si paired with N on a site of O", "symbol": "B_Si–N_O", "method": "Plane-wave PAW DFT, in a supercell of 160 sites with one k-point away from Γ, Gaussian smearing of 0.01 eV and no symmetry, at 0 K and without vibrations, dispersion or spin–orbit coupling. Each charge starts from its own lowest site, structure and spin, which a search of many sites, rebonded shapes and random moves had found in r²SCAN and HSE06, without strain and with an older build. HSE06 relaxed the atoms to 0.005 eV/Å without strain, and to 0.01 at each strain of the series. DD-r²SCAN and r²SCAN each moved the atoms again, without strain. Each method has its own lattice and elastic constants, and its cutoff's middle is 510 eV in HSE06, 570 eV in DD-r²SCAN and 570 eV in r²SCAN. DD-r²SCAN is a dielectric-dependent global hybrid on r²SCAN, whose 31.1% of exact exchange is the inverse of r²SCAN's optical permittivity. Each relaxed cell was searched for lower electronic states, with an open shell's net spin held. A strained one starts from the unstrained structure and magnetic order, so another form may come lower under strain. Dipoles come from the stress less the perfect supercell's, averaged over the defect's own symmetry. Charged formation energies have Kumagai and Oba's correction, with r²SCAN's static permittivity and its slope in the strain. Their dipoles take the band edge's own slope, in place of the program's estimated offset.", "known_error": "Against measurements, and as a share of their mean size, HSE06 missed the volumes of 12 dopants in Si, Ge, GaAs and diamond by 20% on average, the pressure shifts of 16 levels in Si, Ge, GaAs and InP by 19%, and the traceless dipoles of 6 defects in Si and diamond by 26%, with every clear sign right. Most of those levels' shifts are largely the band's own. No other host was checked, and so no oxide or nitride.", "definitions": "Strain and stress are positive in tension. The conventional cell's a lies along x and its b in the plane of x and y, and tensors are listed as xx, yy, zz, yz, xz and xy. The elastic dipole is minus the formation energy's slope in the strain, with the atoms' chemical potentials fixed. The relaxation volume is that energy's slope in the pressure, where 1 Å³ is 6.24 meV/GPa. It's the crystal's change of volume at a fixed number of sites. An atom's listed neighbours are only its nearest, and may leave out bonds that are over about a tenth longer. A charged defect's values depend on where its electrons go, and have the Fermi level tied to the valence band's top unless they name the conduction band. Where a strain splits either edge, dipoles and slopes take its mean, while the series takes the highest valence state and the lowest conduction one. Under biaxial strain the crystal is a film on the named plane with a free face, and under uniaxial stress a bar along the named direction with free sides, both by linear elasticity. The values hold only for the printed form and its copies under the host's symmetry. Any form on an unlike site or along an unlike bond wasn't strained, though it can lie close in energy and have slopes of the other sign.", "notes": ["By the search it can also take the charge -2 and +2, at which it wasn't strained.", "All the methods share a supercell and k-point that needn't have the host's symmetry. Where an unpaired electron has nearly equal orbitals to choose from, that can pick one or turn the dipole."], "host_crystal": {"space_group": "Cmc2_1", "a_b_c_Å": {"HSE06": [8.887, 5.506, 4.857], "DD-r²SCAN": [8.832, 5.474, 4.829], "r²SCAN": [8.885, 5.501, 4.856]}, "volume_per_atom_Å3": {"HSE06": 11.88, "DD-r²SCAN": 11.67, "r²SCAN": 11.87}, "bulk_modulus_GPa": {"HSE06": 143, "DD-r²SCAN": 147, "r²SCAN": 134}, "elastic_constants_in_HSE06_GPa": {"C11": 337, "C12": 91, "C13": 59, "C22": 260, "C23": 39, "C33": 337, "C44": 143, "C55": 64, "C66": 80}, "band_gap_eV": {"HSE06": 6.59, "DD-r²SCAN": 8.2, "r²SCAN": 5.63}, "gap_under_pressure_meV_per_GPa": {"HSE06": 57.8, "DD-r²SCAN": 63.2, "r²SCAN": 66.4}, "dipole_to_add_per_unit_charge_for_the_conduction_band_in_HSE06_eV": [11.1, 5.8, 9.1, 0.0, 0.0, 0.0]}, "states": [{"charge": 1, "net_spin_μB": 1, "structure_in_HSE06": {"point_group_within_0.04_Å": "1", "in_words": "One B has 3 N at 1.47 to 1.48 Å, and lies 0.63 Å from a site of Si, which in the perfect crystal has 4 neighbours at a mean 1.70 Å. One N lies between the sites, with 1 N at 1.52 Å and 1 Si at 1.75 Å. A site of O, which in the perfect crystal has 2 neighbours at a mean 1.62 Å, is empty, with 1 Si at 1.85 Å and 1 B at 2.25 Å from its middle. The largest moments, in μB, are 0.75 on N.", "nearest_atoms_Å": ["N 1.32 0.72 -0.43", "B -1.76 -0.56 0.34", "N -2.07 0.68 -0.39", "N -1.64 -0.61 1.81", "N -1.62 -1.84 -0.40", "N 2.84 0.86 -0.48", "Si 2.21 -0.56 0.37"]}, "Bader_charges_and_volumes_in_HSE06": "B +2.28 e and 2.2 Å³; N -0.71 e and 18.3 Å³; the perfect host's N -2.39 e and 17.4 Å³; the perfect host's O -1.69 e and 17.7 Å³; the perfect host's Si +3.24 e and 3.0 Å³", "elastic_dipole_eV": {"HSE06": [-1.7, 0.8, -5.4, -0.7, 0.8, 0.1], "DD-r²SCAN": [-2.8, 0.5, -5.7, -0.6, 0.8, -0.1], "r²SCAN": [-2.7, 0.3, -5.8, -0.6, 0.7, 0.0]}, "relaxation_volume_Å3": {"HSE06": -2.1, "DD-r²SCAN": -2.6, "r²SCAN": -2.9}, "relaxation_volume_with_the_Fermi_level_at_the_conduction_band_Å3": {"HSE06": 7.2, "DD-r²SCAN": 7.6, "r²SCAN": 7.7}, "slopes_of_the_formation_energy": {"meV_per_%_of_biaxial_strain": {"(0 0 1)": {"HSE06": -7, "DD-r²SCAN": 8, "r²SCAN": 10}}, "meV_per_%_of_strain_under_uniaxial_stress": {"[1 0 0]": {"HSE06": 12, "DD-r²SCAN": 22, "r²SCAN": 21}}}}, {"charge": 0, "net_spin_μB": 2, "structure_in_HSE06": {"point_group_within_0.04_Å": "1", "in_words": "One B has 4 N at 1.55 to 1.59 Å, and lies 0.20 Å from a site of Si, which in the perfect crystal has 4 neighbours at a mean 1.70 Å. One N has 1 B at 1.59 Å and 1 Si at 1.81 Å, and lies 0.28 Å from a site of O, which in the perfect crystal has 2 neighbours at a mean 1.62 Å. The largest moments, in μB, are 1.43 on N and 0.10 on N.", "nearest_atoms_Å": ["N 0.79 0.11 -0.06", "B -0.79 -0.09 0.05", "N -1.46 1.11 -0.66", "N -1.00 -0.20 1.59", "N -1.02 -1.45 -0.67", "Si 2.58 -0.07 0.07"]}, "Bader_charges_and_volumes_in_HSE06": "B +2.29 e and 1.6 Å³; N -1.04 e and 17.0 Å³", "elastic_dipole_eV": {"HSE06": [-5.4, -4.6, -6.1, 0.6, 0.7, 0.3], "DD-r²SCAN": [-4.2, -4.2, -6.1, 0.6, 0.6, 0.3], "r²SCAN": [-5.7, -4.3, -5.7, 0.6, 0.8, 0.3]}, "relaxation_volume_Å3": {"HSE06": -5.9, "DD-r²SCAN": -5.3, "r²SCAN": -6.1}, "slopes_of_the_formation_energy": {"meV_per_%_of_biaxial_strain": {"(0 0 1)": {"HSE06": 82, "DD-r²SCAN": 68, "r²SCAN": 86}}, "meV_per_%_of_strain_under_uniaxial_stress": {"[1 0 0]": {"HSE06": 31, "DD-r²SCAN": 20, "r²SCAN": 37}}}}, {"charge": -1, "net_spin_μB": 1, "structure_in_HSE06": {"point_group_within_0.04_Å": "1", "in_words": "One B has 4 N at 1.51 to 1.60 Å, and lies on a site of Si, which in the perfect crystal has 4 neighbours at a mean 1.70 Å. One N has 1 B at 1.51 Å and 1 Si at 1.69 Å, and lies 0.28 Å from a site of O, which in the perfect crystal has 2 neighbours at a mean 1.62 Å. The largest moments, in μB, are 0.72 on N.", "nearest_atoms_Å": ["N 0.73 0.10 -0.18", "B -0.73 -0.08 0.17", "N -1.09 -1.47 -0.53", "N -1.55 1.11 -0.51", "N -1.05 -0.20 1.74", "Si 2.37 -0.05 0.19"]}, "Bader_charges_and_volumes_in_HSE06": "B +2.28 e and 1.6 Å³; N -1.64 e and 18.7 Å³", "elastic_dipole_eV": {"HSE06": [-1.5, -4.1, -4.8, 0.3, 0.5, 0.1], "DD-r²SCAN": [-0.6, -3.8, -4.6, 0.3, 0.5, 0.1], "r²SCAN": [-0.7, -2.8, -3.8, 0.2, 0.5, 0.1]}, "relaxation_volume_Å3": {"HSE06": -4.1, "DD-r²SCAN": -3.5, "r²SCAN": -3.1}, "relaxation_volume_with_the_Fermi_level_at_the_conduction_band_Å3": {"HSE06": -13.4, "DD-r²SCAN": -13.7, "r²SCAN": -13.7}, "slopes_of_the_formation_energy": {"meV_per_%_of_biaxial_strain": {"(0 0 1)": {"HSE06": 43, "DD-r²SCAN": 31, "r²SCAN": 26}}, "meV_per_%_of_strain_under_uniaxial_stress": {"[1 0 0]": {"HSE06": -5, "DD-r²SCAN": -12, "r²SCAN": -6}}}}], "levels": [{"transition": "(+1/0)", "above_the_valence_band_eV": {"HSE06": 0.87, "DD-r²SCAN": 1.58, "r²SCAN": 0.03}, "growth_of_its_distance_from_the_valence_band_meV_per_GPa": {"HSE06": -24, "DD-r²SCAN": -17, "r²SCAN": -20}, "growth_of_its_distance_from_the_conduction_band_meV_per_GPa": {"HSE06": 82, "DD-r²SCAN": 80, "r²SCAN": 86}}, {"transition": "(0/-1)", "above_the_valence_band_eV": {"HSE06": 1.84, "DD-r²SCAN": 2.74, "r²SCAN": 1.27}, "growth_of_its_distance_from_the_valence_band_meV_per_GPa": {"HSE06": 11, "DD-r²SCAN": 11, "r²SCAN": 19}, "growth_of_its_distance_from_the_conduction_band_meV_per_GPa": {"HSE06": 47, "DD-r²SCAN": 52, "r²SCAN": 48}}], "agreement_of_the_methods": "Each of the defect's volumes and slopes has 3 methods. Of the 15 that aren't close to zero, they differ on the sign of 1 (the biaxial slope for the charge +1 on (0 0 1)), and their range is a median 28% of the largest size. They agree on the order of the charges' volumes.", "series_in_HSE06": {"hydrostatic_pressure": {"volume_change_%": [-1.5, 0.0, 1.5], "pressure_GPa": [2.08, 0.0, -2.21], "band_gap_eV": [6.716, 6.587, 6.467], "charge_+1": {"change_in_formation_energy_meV": [-36, 0, 23], "the_same_at_the_conduction_band_meV": [93, 0, -98], "mean_distance_from_B_to_its_3_nearest_N_Å": [1.47, 1.475, 1.48], "mean_distance_from_N_to_its_1_nearest_N_Å": [1.524, 1.522, 1.52]}, "charge_0": {"change_in_formation_energy_meV": [-77, 0, 84], "mean_distance_from_B_to_its_4_nearest_N_Å": [1.558, 1.565, 1.574], "mean_distance_from_N_to_its_1_nearest_B_Å": [1.577, 1.59, 1.605]}, "charge_-1": {"change_in_formation_energy_meV": [-47, 0, 64], "mean_distance_from_B_to_its_4_nearest_N_Å": [1.573, 1.58, 1.588], "mean_distance_from_N_to_its_1_nearest_B_Å": [1.51, 1.514, 1.519]}, "(+1/0)_above_the_valence_band_eV": [0.826, 0.868, 0.929], "(0/-1)_above_the_valence_band_eV": [1.867, 1.836, 1.816]}, "biaxial_strain_on_(0 0 1)": {"strain_%": [-2.0, -1.0, 0.0, 1.0, 2.0], "stress_GPa": [-6.86, -3.59, 0.0, 3.87, 7.85], "volume_change_per_unit_strain": 1.71, "band_gap_eV": [6.892, 6.735, 6.587, 6.447, 6.306], "rise_of_the_valence_top_beyond_its_mean_slope_meV": [-27, -7, 0, -6, -22], "charge_+1": {"change_in_formation_energy_meV": [-79, -18, 0, -30, -103], "the_same_at_the_conduction_band_meV": [226, 130, 0, -170, -385], "mean_distance_from_B_to_its_3_nearest_N_Å": [1.469, 1.472, 1.475, 1.479, 1.484], "mean_distance_from_N_to_its_1_nearest_N_Å": [1.523, 1.522, 1.522, 1.521, 1.52]}, "charge_0": {"change_in_formation_energy_meV": [-144, -79, 0, 85, 167], "mean_distance_from_B_to_its_4_nearest_N_Å": [1.549, 1.556, 1.565, 1.577, 1.59], "mean_distance_from_N_to_its_1_nearest_B_Å": [1.544, 1.563, 1.59, 1.624, 1.67]}, "charge_-1": {"change_in_formation_energy_meV": [-12, -25, 0, 58, 137], "mean_distance_from_B_to_its_4_nearest_N_Å": [1.567, 1.573, 1.58, 1.589, 1.599], "mean_distance_from_N_to_its_1_nearest_B_Å": [1.494, 1.504, 1.514, 1.526, 1.539]}, "(+1/0)_above_the_valence_band_eV": [0.803, 0.807, 0.868, 0.983, 1.139], "(0/-1)_above_the_valence_band_eV": [1.967, 1.89, 1.836, 1.809, 1.805]}, "uniaxial_stress_along_[1 0 0]": {"strain_%": [-1.0, 0.0, 1.0], "stress_GPa": [-2.97, 0.0, 3.0], "volume_change_per_unit_strain": 0.53, "band_gap_eV": [6.659, 6.587, 6.501], "charge_+1": {"change_in_formation_energy_meV": [-21, 0, 3], "the_same_at_the_conduction_band_meV": [51, 0, -84], "mean_distance_from_B_to_its_3_nearest_N_Å": [1.476, 1.475, 1.474], "mean_distance_from_N_to_its_1_nearest_N_Å": [1.52, 1.522, 1.524]}, "charge_0": {"change_in_formation_energy_meV": [-32, 0, 28], "mean_distance_from_B_to_its_4_nearest_N_Å": [1.561, 1.565, 1.57], "mean_distance_from_N_to_its_1_nearest_B_Å": [1.569, 1.59, 1.614]}, "charge_-1": {"change_in_formation_energy_meV": [4, 0, -5], "mean_distance_from_B_to_its_4_nearest_N_Å": [1.578, 1.58, 1.583], "mean_distance_from_N_to_its_1_nearest_B_Å": [1.505, 1.514, 1.524]}, "(+1/0)_above_the_valence_band_eV": [0.857, 0.868, 0.894], "(0/-1)_above_the_valence_band_eV": [1.873, 1.836, 1.803]}}, "run_times": ["HSE06 relaxation and search for lower states of the perfect supercell, in the DFT code (160 atoms): 24 s on one H200.", "HSE06 relaxation and search for lower states, in the DFT code, 3 runs (160 atoms): 29 to 35 s each on one H100.", "HSE06 relaxations and searches for lower states under strain of the perfect supercell, in the DFT code, 3 runs (160 atoms): 44 to 80 s each on one H200.", "HSE06 relaxations and searches for lower states under strain, in the DFT code, 3 runs (160 atoms): 147 to 179 s each on one H100.", "DD-r²SCAN relaxation and search for lower states of the perfect supercell, in the DFT code (160 atoms): 47 s on one H200.", "DD-r²SCAN relaxation and search for lower states, in the DFT code, 3 runs (160 atoms): 36 to 46 s each on one H100.", "r²SCAN relaxation and search for lower states of the perfect supercell, in the DFT code (160 atoms): 101 s on 8 vCPUs (AMD EPYC).", "r²SCAN relaxation and search for lower states, in the DFT code, 3 runs (160 atoms): 173 to 249 s each on 8 vCPUs (AMD EPYC 9755)."]}